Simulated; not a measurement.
{"material": "amorphous Si₅₅Al₄₅ oxynitride with 10% N", "family": "silicate, aluminate and oxynitride glasses", "design": {"Al": 45, "Mg": 0, "Sr": 0, "La": 0, "Y": 0, "Sc": 0, "Ta": 0, "Ti": 0, "nitrogen": 10}, "nominal_atomic_percent": {"Si": 20.44, "Al": 16.73, "O": 56.55, "N": 6.28}, "method": "One small cell of this glass, which a learned potential quenched from the melt. r²SCAN in the DFT code relaxed the atoms without spin, in a cell whose volume the potential had set, and HSE06 was run on the result. A gap lies between a cell's highest filled and lowest empty levels at Γ, so tail and defect states count. The formation energy is from the elements' crystals and O₂ and N₂ molecules, with no correction. The quench is many orders of magnitude faster than any real melt's, and the glass has no hydrogen or pores, so a deposited film may be denser or lighter. This composition may crystallise, unmix or lose nitrogen when it is really melted.", "check_against_measurements": "None of these values has been checked against measurements.", "atoms_in_the_cell": {"Al": 13, "N": 5, "O": 44, "Si": 16}, "shows_crystalline_order": false, "formation_energy_ev_per_atom": -2.769, "r2scan_gap_ev": 3.94, "hse06_gap_ev": 4.871, "relaxation": {"converged": true, "steps": 10, "energy_change_ev": -0.083, "largest_force_left_ev_per_angstrom": 0.026}, "structure_from_the_learned_potential": {"cubic_cell_side_angstrom": 10.063, "positions_angstrom": {"Al": [[0.066, 9.372, 4.428], [1.168, 0.737, 10.061], [0.184, 7.995, 6.815], [9.142, 0.435, 7.674], [2.743, 9.25, 4.971], [9.228, 2.402, 3.289], [7.989, 0.811, 5.236], [0.015, 3.471, 0.421], [1.763, 5.783, 2.185], [1.955, 1.647, 2.667], [9.079, 9.192, 0.098], [8.196, 7.189, 8.488], [7.199, 3.246, 0.493]], "N": [[9.442, 6.443, 7.364], [0.876, 4.064, 6.226], [5.887, 3.192, 6.206], [0.269, 3.718, 8.645], [1.821, 9.974, 3.409]], "O": [[8.063, 6.054, 2.478], [9.919, 8.217, 3.122], [6.466, 0.164, 4.826], [2.672, 2.411, 7.632], [9.158, 9.423, 6.003], [3.191, 4.954, 1.623], [5.426, 5.916, 2.803], [5.529, 9.096, 0.018], [1.136, 2.137, 1.087], [2.646, 0.207, 9.328], [8.251, 4.167, 6.854], [6.073, 1.511, 1.31], [7.662, 1.256, 6.992], [7.817, 9.673, 1.151], [8.099, 2.753, 4.632], [9.187, 0.747, 3.879], [5.044, 1.197, 7.783], [4.311, 8.631, 4.733], [3.54, 1.982, 2.118], [0.98, 2.811, 3.713], [9.631, 0.803, 9.367], [3.012, 9.805, 6.84], [1.224, 8.4, 8.168], [2.121, 7.458, 1.941], [1.385, 5.377, 3.82], [3.281, 3.887, 4.887], [1.284, 8.378, 5.46], [5.517, 3.859, 1.222], [0.392, 1.404, 6.944], [3.858, 1.519, 5.421], [7.057, 5.194, 4.704], [8.65, 8.902, 8.407], [6.473, 7.196, 8.426], [8.691, 2.86, 1.62], [4.99, 6.396, 0.274], [6.808, 2.711, 8.973], [6.754, 7.713, 4.153], [0.272, 5.171, 1.25], [5.411, 2.88, 3.627], [0.635, 9.382, 0.945], [8.068, 4.78, 0.153], [8.856, 7.252, 0.179], [3.859, 7.946, 8.53], [5.502, 9.385, 2.551]], "Si": [[1.641, 4.093, 4.712], [8.815, 5.884, 1.072], [6.257, 9.886, 1.237], [1.19, 8.687, 2.34], [5.739, 8.997, 4.116], [4.714, 5.371, 1.463], [9.717, 4.777, 7.314], [1.076, 2.798, 7.409], [5.249, 7.664, 9.338], [5.019, 2.488, 2.118], [6.361, 2.145, 7.563], [4.608, 2.94, 5.046], [7.343, 3.892, 5.573], [3.634, 1.262, 7.031], [2.682, 9.011, 8.312], [6.838, 6.251, 3.526]]}}, "structure_relaxed_by_dft": {"cubic_cell_side_angstrom": 10.063, "positions_angstrom": {"Al": [[0.066, 9.376, 4.427], [1.171, 0.728, 0.002], [0.222, 7.948, 6.792], [9.16, 0.415, 7.665], [2.747, 9.214, 4.95], [9.212, 2.389, 3.29], [7.973, 0.802, 5.238], [0.013, 3.477, 0.413], [1.756, 5.791, 2.201], [1.956, 1.647, 2.678], [9.071, 9.197, 0.106], [8.181, 7.196, 8.468], [7.189, 3.246, 0.495]], "N": [[9.434, 6.435, 7.358], [0.876, 4.069, 6.224], [5.89, 3.196, 6.199], [0.277, 3.714, 8.64], [1.799, 9.975, 3.421]], "O": [[8.036, 6.05, 2.457], [9.914, 8.209, 3.13], [6.451, 0.174, 4.806], [2.675, 2.411, 7.61], [9.174, 9.412, 6.008], [3.193, 4.952, 1.665], [5.412, 5.9, 2.858], [5.586, 9.112, 10.056], [1.143, 2.132, 1.087], [2.649, 0.199, 9.335], [8.263, 4.131, 6.87], [6.085, 1.534, 1.309], [7.664, 1.259, 6.989], [7.838, 9.706, 1.192], [8.091, 2.768, 4.627], [9.162, 0.736, 3.882], [5.048, 1.203, 7.78], [4.313, 8.608, 4.706], [3.548, 1.963, 2.12], [0.97, 2.811, 3.702], [9.646, 0.792, 9.36], [3.016, 9.802, 6.838], [1.228, 8.411, 8.145], [2.121, 7.46, 1.96], [1.362, 5.393, 3.836], [3.27, 3.869, 4.848], [1.291, 8.337, 5.42], [5.512, 3.873, 1.225], [0.388, 1.418, 6.94], [3.883, 1.517, 5.422], [7.107, 5.235, 4.739], [8.601, 8.916, 8.433], [6.457, 7.15, 8.432], [8.691, 2.853, 1.61], [4.997, 6.455, 0.348], [6.811, 2.705, 8.971], [6.776, 7.742, 4.12], [0.262, 5.175, 1.253], [5.408, 2.886, 3.626], [0.639, 9.376, 0.952], [8.069, 4.77, 0.135], [8.839, 7.252, 0.177], [3.86, 7.942, 8.551], [5.482, 9.395, 2.531]], "Si": [[1.63, 4.102, 4.71], [8.8, 5.884, 1.057], [6.274, 9.895, 1.233], [1.177, 8.683, 2.351], [5.735, 9.002, 4.092], [4.71, 5.393, 1.5], [9.722, 4.777, 7.316], [1.081, 2.801, 7.399], [5.259, 7.672, 9.348], [5.014, 2.499, 2.108], [6.364, 2.147, 7.555], [4.605, 2.941, 5.042], [7.351, 3.902, 5.579], [3.637, 1.255, 7.023], [2.682, 9.011, 8.317], [6.841, 6.259, 3.532]]}}, "run_times": ["a learned potential's quench at 7 K/ps in LAMMPS, 4 melts to a run, 4 runs (398 to 401 atoms): 4,199 to 4,245 s each on 4 vCPUs (AMD EPYC).", "a learned potential's quench of 6 small cells in LAMMPS (78 atoms): 234 s on 4 vCPUs (AMD EPYC).", "r²SCAN relaxation, 6 runs (78 atoms): 16 to 73 s each on 16 vCPUs (AMD EPYC, Intel Xeon).", "r²SCAN single point, 6 runs (78 atoms): 5 to 16 s each on 16 vCPUs (AMD EPYC, Intel Xeon).", "HSE06 single point, 6 runs (78 atoms): 16 to 36 s each on 16 vCPUs (Intel Xeon)."]}